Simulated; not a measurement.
{"series": "Thermal ALD from Ir(hfac)(CO)2 and SiH4", "what_changes": "the film or its face", "about": "These values are gathered from the members' own records, and the series may have further members that aren't given here. A pair of members is compared in the methods that have both. The methods disagree on it if two put it in opposite orders, each by more than any stated margin, and it's otherwise too close to tell if one is within that margin. Signs are counted likewise. A percentage is null where the mean size is within the margin. Agreement between methods doesn't show that they're right.", "quantities": [{"quantity": "the lowest temperature at which one dose of the precursor by itself leaves a C atom a nm² in broken ligands, in K", "methods_and_checks": ["Our own mean-field simulations of thermal ALD on one face of the film, every 25 °C from 50 to 650 °C, with rate constants from plane-wave DFT: rev-vdW-DF2's structures and vibrations, and each functional's single points. Doses are 10 Pa of the precursor for 2 s and 100 Pa of each co-reactant for 10 s. optB88-vdW is close kin to rev-vdW-DF2, and RPBE has no dispersion, which can give a molecule a false barrier to landing. The model has only the film's own surface and buries free carbon only where a quantity says so, so it can miss the decomposition that ends a real window. It assumes that by-products never return, so that an uphill cycle can run, that a dose of Si or B limits itself, and that just one layer of a compound film can react in a cycle, and mixes freely. It also assumes that H and a co-reactant's own species don't crowd the precursor's, though in DFT's layers they do. Many windows rest on that, so a note gives rev-vdW-DF2's value with shared crowding where it differs. Each cycle has its own list of steps, whose choice can change a carbon-bearing precursor's growth hundreds of times, and decide whether there is any. A full layer can jam, since a step's products need their whole size in it, which can give a false lack of growth. Growth can be very sensitive to those sizes: making one residue 7% smaller cut one cycle's a hundredfold, and giving fragments that differ only in H their own sizes, in place of one, moved some onsets by over 200 K, in several functionals alike. Growth counts as the film's where it's near its composition, the precursor doesn't go on depositing with its residues, and no one foreign solid stays favoured, with over one atom a nm² of its foreign elements on the face, through all the doses (in unlimited growth, the precursor's) of the last cycle, or of most of the last ones where they swing. One usually is after some dose, so a real film may be impure. Growth doesn't count as self-limited where a longer dose of the precursor, or of a co-reactant with Al or Zn, was found to raise the deposit steeply, to several layers. All four functionals put every checked deposition from a halide, a carbonyl or RuO4 too far uphill, by about half of its enthalpy's mean size, so a lack of growth, or etching, may be false even where they agree. This model missed our pass mark against published processes (70% of each outcome right, and temperatures within 50 K, better than guessing their median and 75% in order). So did an earlier version, whose cases guided its changes. It ran at its own doses, on flat faces, and is fitted to no case, but wasn't built blind to any. Growth counted, self-limited or not, at any temperature that the paper tried, unless one foreign solid stayed favoured. The figures are rev-vdW-DF2's. Its new cases are too few for a pass. Of 6 processes that grew the metal, it grew it in 3, but all of those are just old cases with one more dose. In 6 that grew an oxide or a nitride, it grew no metal, but nothing else either. For 7 precursors, its temperatures of decomposition were a mean 219 K from the published ones (42% of the absolute temperature; +162 K with its sign), or 120 K (23%; +40 K) if their carbon can become graphite, against 85 K for guessing their median. Many of the published ones are only upper bounds, and one is disputed. On the old cases, which are no test of the changes, it grew the metal in 19 of the 24 that did (RPBE in 4, and rev-vdW-DF2 in 2 if every adsorbate crowds every other), and wrongly in 3 of the 11 that didn't. It was off by 78 K (16%; +58 K) in 18 lowest reported temperatures of growth, against 47 K for guessing, and by 267 K (50%; +255 K) in 8 of decomposition, or 126 K (24%; +37 K) with graphite, against 86 K. Temperatures outside 50 to 650 °C count as those ends, and without graphite 9 of the 15 precursors didn't decompose below 650 °C. Most of the processes that grew the metal burn the ligands of Ru, Rh or Ir, and none confirms the model's growth from a chloride, or of a silicide or an aluminide. The model also missed our pass mark on published processes for Co, Cu, Ni, Pt, W and four nitrides, with no silicide or aluminide among them. They were listed beforehand, but the model was then changed after runs on closely related cycles, and a few weren't calculated. In rev-vdW-DF2 it grew the metal in 13 of 15 that did (7 if every adsorbate crowds every other, and 4 in RPBE), though two of those were only a Cu precursor's own decomposition. The count stayed at 13 until more of nitrogen's steps were added, which made it 14, but that came after these results had been seen, so the gain is no test. It grew the metal in just 2 of 12 more that had been set aside as poorer tests. It grew a conducting nitride in 2 of 10 that did, and only from 450 °C. Of 28 that gave an oxide, another nitride or nothing, it wrongly grew the conductor in 11 (4 with that crowding), and nothing in 14. With O₂ or O₃ as the only co-reactant, all 12 processes of Co, Cu, Ni and W really gave oxides, but it gave the metal in 7. It was off by a mean 122 K (23% of the absolute temperature; +89 K with its sign) in 11 lowest reported temperatures of growth, most of all on the nitrides, against 79 K for guessing their median. In 11 temperatures of decomposition, many only bounds and none on Cu or Ni, it was off by 264 K (51%; +264 K), or 135 K (26%; +84 K) with graphite, against 66 K. Those figures count as 650 °C the 2 that didn't grow below that, and the 7 that didn't decompose (1 with graphite)."], "members": [{"member": "Ir(100)", "note": "Perhaps lower in rev-vdW-DF2, r²SCAN+rVV10, optB88-vdW and RPBE. The precursor's carbon has no sink in the model's main runs, so any that stays shuts the face, and limits the growth by assumption. A lack of deposition by the precursor alone, or a window's upper end, is therefore no sign that it's stable. In the other limit, if its carbon can also become graphite with no barrier, which may be too easy, the precursor alone still stops up to 650 °C in rev-vdW-DF2. Other residues, or fragments that don't reach bare C, can still shut the face, so that is no sign of stability either.", "rev-vdW-DF2": 323.0, "r²SCAN+rVV10": 323.0, "optB88-vdW": 323.0, "RPBE": 323.0}, {"member": "Ir(111)", "note": "None up to 923 K in RPBE. Perhaps lower in rev-vdW-DF2, r²SCAN+rVV10 and optB88-vdW. The precursor's carbon has no sink in the model's main runs, so any that stays shuts the face, and limits the growth by assumption. A lack of deposition by the precursor alone, or a window's upper end, is therefore no sign that it's stable. In the other limit, if its carbon can also become graphite with no barrier, which may be too easy, the precursor alone still stops up to 650 °C in rev-vdW-DF2. Other residues, or fragments that don't reach bare C, can still shut the face, so that is no sign of stability either.", "rev-vdW-DF2": 323.0, "r²SCAN+rVV10": 323.0, "optB88-vdW": 323.0}, {"member": "Ir(211)", "note": "Perhaps lower in rev-vdW-DF2, r²SCAN+rVV10, optB88-vdW and RPBE. In the model all sites are alike, and each fragment and top has the best place that was found, so on this face every site can act as the step's edge, and the terraces have no paths of their own. As the precursor lands, a ligand already lets go of much of its hold on the metal, so its binding includes that, and its first barriers aren't those of the whole molecule. Whether a search finds such a form is partly chance, and can make similar precursors' binding differ by over 2 eV. The precursor's carbon has no sink in the model's main runs, so any that stays shuts the face, and limits the growth by assumption. A lack of deposition by the precursor alone, or a window's upper end, is therefore no sign that it's stable. In the other limit, if its carbon can also become graphite with no barrier, which may be too easy, the precursor alone still stops up to 650 °C in rev-vdW-DF2. Other residues, or fragments that don't reach bare C, can still shut the face, so that is no sign of stability either.", "rev-vdW-DF2": 323.0, "r²SCAN+rVV10": 323.0, "optB88-vdW": 323.0, "RPBE": 323.0}], "agreement": {"margin": 25.0, "all methods but RPBE": {"on_each_member's_sign": {"agree": 3, "disagree": 0}, "on_each_pair's_order": {"agree": 0, "disagree": 0, "too_close_to_tell": 3}}, "all methods": {"on_each_member's_sign": {"agree": 3, "disagree": 0}, "on_each_pair's_order": {"agree": 0, "disagree": 0, "too_close_to_tell": 3}}, "r²SCAN+rVV10 against rev-vdW-DF2": {"on_each_member's_sign": {"agree": 3, "disagree": 0}, "on_each_pair's_order": {"agree": 0, "disagree": 0, "too_close_to_tell": 3}, "mean_difference": 0.0, "mean_absolute_difference_as_percent_of_the_mean_size": 0.0, "mean_absolute_difference_in_changes_between_members_as_percent_of_their_mean_size": null}, "optB88-vdW against rev-vdW-DF2": {"on_each_member's_sign": {"agree": 3, "disagree": 0}, "on_each_pair's_order": {"agree": 0, "disagree": 0, "too_close_to_tell": 3}, "mean_difference": 0.0, "mean_absolute_difference_as_percent_of_the_mean_size": 0.0, "mean_absolute_difference_in_changes_between_members_as_percent_of_their_mean_size": null}, "RPBE against rev-vdW-DF2": {"on_each_member's_sign": {"agree": 2, "disagree": 0}, "on_each_pair's_order": {"agree": 0, "disagree": 0, "too_close_to_tell": 1}, "mean_difference": 0.0, "mean_absolute_difference_as_percent_of_the_mean_size": 0.0, "mean_absolute_difference_in_changes_between_members_as_percent_of_their_mean_size": null}}}, {"quantity": "the width of the film's window of self-limited growth up to 400 °C, in K (25 for each temperature in it)", "methods_and_checks": ["Our own mean-field simulations of thermal ALD on one face of the film, every 25 °C from 50 to 650 °C, with rate constants from plane-wave DFT: rev-vdW-DF2's structures and vibrations, and each functional's single points. Doses are 10 Pa of the precursor for 2 s and 100 Pa of each co-reactant for 10 s. optB88-vdW is close kin to rev-vdW-DF2, and RPBE has no dispersion, which can give a molecule a false barrier to landing. The model has only the film's own surface and buries free carbon only where a quantity says so, so it can miss the decomposition that ends a real window. It assumes that by-products never return, so that an uphill cycle can run, that a dose of Si or B limits itself, and that just one layer of a compound film can react in a cycle, and mixes freely. It also assumes that H and a co-reactant's own species don't crowd the precursor's, though in DFT's layers they do. Many windows rest on that, so a note gives rev-vdW-DF2's value with shared crowding where it differs. Each cycle has its own list of steps, whose choice can change a carbon-bearing precursor's growth hundreds of times, and decide whether there is any. A full layer can jam, since a step's products need their whole size in it, which can give a false lack of growth. Growth can be very sensitive to those sizes: making one residue 7% smaller cut one cycle's a hundredfold, and giving fragments that differ only in H their own sizes, in place of one, moved some onsets by over 200 K, in several functionals alike. Growth counts as the film's where it's near its composition, the precursor doesn't go on depositing with its residues, and no one foreign solid stays favoured, with over one atom a nm² of its foreign elements on the face, through all the doses (in unlimited growth, the precursor's) of the last cycle, or of most of the last ones where they swing. One usually is after some dose, so a real film may be impure. Growth doesn't count as self-limited where a longer dose of the precursor, or of a co-reactant with Al or Zn, was found to raise the deposit steeply, to several layers. All four functionals put every checked deposition from a halide, a carbonyl or RuO4 too far uphill, by about half of its enthalpy's mean size, so a lack of growth, or etching, may be false even where they agree. This model missed our pass mark against published processes (70% of each outcome right, and temperatures within 50 K, better than guessing their median and 75% in order). So did an earlier version, whose cases guided its changes. It ran at its own doses, on flat faces, and is fitted to no case, but wasn't built blind to any. Growth counted, self-limited or not, at any temperature that the paper tried, unless one foreign solid stayed favoured. The figures are rev-vdW-DF2's. Its new cases are too few for a pass. Of 6 processes that grew the metal, it grew it in 3, but all of those are just old cases with one more dose. In 6 that grew an oxide or a nitride, it grew no metal, but nothing else either. For 7 precursors, its temperatures of decomposition were a mean 219 K from the published ones (42% of the absolute temperature; +162 K with its sign), or 120 K (23%; +40 K) if their carbon can become graphite, against 85 K for guessing their median. Many of the published ones are only upper bounds, and one is disputed. On the old cases, which are no test of the changes, it grew the metal in 19 of the 24 that did (RPBE in 4, and rev-vdW-DF2 in 2 if every adsorbate crowds every other), and wrongly in 3 of the 11 that didn't. It was off by 78 K (16%; +58 K) in 18 lowest reported temperatures of growth, against 47 K for guessing, and by 267 K (50%; +255 K) in 8 of decomposition, or 126 K (24%; +37 K) with graphite, against 86 K. Temperatures outside 50 to 650 °C count as those ends, and without graphite 9 of the 15 precursors didn't decompose below 650 °C. Most of the processes that grew the metal burn the ligands of Ru, Rh or Ir, and none confirms the model's growth from a chloride, or of a silicide or an aluminide. The model also missed our pass mark on published processes for Co, Cu, Ni, Pt, W and four nitrides, with no silicide or aluminide among them. They were listed beforehand, but the model was then changed after runs on closely related cycles, and a few weren't calculated. In rev-vdW-DF2 it grew the metal in 13 of 15 that did (7 if every adsorbate crowds every other, and 4 in RPBE), though two of those were only a Cu precursor's own decomposition. The count stayed at 13 until more of nitrogen's steps were added, which made it 14, but that came after these results had been seen, so the gain is no test. It grew the metal in just 2 of 12 more that had been set aside as poorer tests. It grew a conducting nitride in 2 of 10 that did, and only from 450 °C. Of 28 that gave an oxide, another nitride or nothing, it wrongly grew the conductor in 11 (4 with that crowding), and nothing in 14. With O₂ or O₃ as the only co-reactant, all 12 processes of Co, Cu, Ni and W really gave oxides, but it gave the metal in 7. It was off by a mean 122 K (23% of the absolute temperature; +89 K with its sign) in 11 lowest reported temperatures of growth, most of all on the nitrides, against 79 K for guessing their median. In 11 temperatures of decomposition, many only bounds and none on Cu or Ni, it was off by 264 K (51%; +264 K), or 135 K (26%; +84 K) with graphite, against 66 K. Those figures count as 650 °C the 2 that didn't grow below that, and the 7 that didn't decompose (1 with graphite)."], "members": [{"member": "Ir(100)", "note": "The precursor's carbon has no sink in the model's main runs, so any that stays shuts the face, and limits the growth by assumption. A lack of deposition by the precursor alone, or a window's upper end, is therefore no sign that it's stable. In the other limit, if its carbon can also become graphite with no barrier, which may be too easy, the precursor alone still stops up to 650 °C in rev-vdW-DF2. Other residues, or fragments that don't reach bare C, can still shut the face, so that is no sign of stability either.", "rev-vdW-DF2": 0.0, "r²SCAN+rVV10": 0.0, "optB88-vdW": 0.0, "RPBE": 0.0}, {"member": "Ir(111)", "note": "The precursor's carbon has no sink in the model's main runs, so any that stays shuts the face, and limits the growth by assumption. A lack of deposition by the precursor alone, or a window's upper end, is therefore no sign that it's stable. In the other limit, if its carbon can also become graphite with no barrier, which may be too easy, the precursor alone still stops up to 650 °C in rev-vdW-DF2. Other residues, or fragments that don't reach bare C, can still shut the face, so that is no sign of stability either.", "rev-vdW-DF2": 0.0, "r²SCAN+rVV10": 0.0, "optB88-vdW": 0.0, "RPBE": 0.0}, {"member": "Ir(211)", "note": "In the model all sites are alike, and each fragment and top has the best place that was found, so on this face every site can act as the step's edge, and the terraces have no paths of their own. As the precursor lands, a ligand already lets go of much of its hold on the metal, so its binding includes that, and its first barriers aren't those of the whole molecule. Whether a search finds such a form is partly chance, and can make similar precursors' binding differ by over 2 eV. The precursor's carbon has no sink in the model's main runs, so any that stays shuts the face, and limits the growth by assumption. A lack of deposition by the precursor alone, or a window's upper end, is therefore no sign that it's stable. In the other limit, if its carbon can also become graphite with no barrier, which may be too easy, the precursor alone still stops up to 650 °C in rev-vdW-DF2. Other residues, or fragments that don't reach bare C, can still shut the face, so that is no sign of stability either.", "rev-vdW-DF2": 0.0, "r²SCAN+rVV10": 0.0, "optB88-vdW": 0.0, "RPBE": 0.0}], "agreement": {"margin": 25.0, "all methods but RPBE": {"on_each_member's_sign": {"agree": 0, "disagree": 0, "too_close_to_tell": 3}, "on_each_pair's_order": {"agree": 0, "disagree": 0, "too_close_to_tell": 3}}, "all methods": {"on_each_member's_sign": {"agree": 0, "disagree": 0, "too_close_to_tell": 3}, "on_each_pair's_order": {"agree": 0, "disagree": 0, "too_close_to_tell": 3}}, "r²SCAN+rVV10 against rev-vdW-DF2": {"on_each_member's_sign": {"agree": 0, "disagree": 0, "too_close_to_tell": 3}, "on_each_pair's_order": {"agree": 0, "disagree": 0, "too_close_to_tell": 3}, "mean_difference": 0.0, "mean_absolute_difference_as_percent_of_the_mean_size": null, "mean_absolute_difference_in_changes_between_members_as_percent_of_their_mean_size": null}, "optB88-vdW against rev-vdW-DF2": {"on_each_member's_sign": {"agree": 0, "disagree": 0, "too_close_to_tell": 3}, "on_each_pair's_order": {"agree": 0, "disagree": 0, "too_close_to_tell": 3}, "mean_difference": 0.0, "mean_absolute_difference_as_percent_of_the_mean_size": null, "mean_absolute_difference_in_changes_between_members_as_percent_of_their_mean_size": null}, "RPBE against rev-vdW-DF2": {"on_each_member's_sign": {"agree": 0, "disagree": 0, "too_close_to_tell": 3}, "on_each_pair's_order": {"agree": 0, "disagree": 0, "too_close_to_tell": 3}, "mean_difference": 0.0, "mean_absolute_difference_as_percent_of_the_mean_size": null, "mean_absolute_difference_in_changes_between_members_as_percent_of_their_mean_size": null}}}]}